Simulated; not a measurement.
{"property": "how strain changes a point defect's energies", "host": "diamond", "formula": "C", "defect": "N on a site of C paired with Sn on a site of C", "symbol": "N_C–Sn_C", "method": "Plane-wave PAW DFT, in a supercell of 256 sites with one k-point away from Γ, Gaussian smearing of 0.01 eV and no symmetry, at 0 K and without vibrations, dispersion or spin–orbit coupling. Each charge starts from its own lowest site, structure and spin, which a search of many sites, rebonded shapes and random moves had found in r²SCAN and HSE06, without strain and with an older build. HSE06 relaxed the atoms to 0.005 eV/Å without strain, and to 0.01 at each strain of the series. DD-r²SCAN and r²SCAN each moved the atoms again, without strain. Each method has its own lattice and elastic constants, and its cutoff's middle is 510 eV in HSE06, 570 eV in DD-r²SCAN and 570 eV in r²SCAN. DD-r²SCAN is a dielectric-dependent global hybrid on r²SCAN, whose 17.3% of exact exchange is the inverse of r²SCAN's optical permittivity. G₀W₀ gives only the slope of the host's gap, on r²SCAN's orbitals and lattice and among 6×6×6 k-points. Each relaxed cell was searched for lower electronic states, with an open shell's net spin held. A strained one starts from the unstrained structure and magnetic order, so another form may come lower under strain. Dipoles come from the stress less the perfect supercell's, averaged over the defect's own symmetry. Charged formation energies have Kumagai and Oba's correction, with r²SCAN's static permittivity and its slope in the strain. Their dipoles take the band edge's own slope, in place of the program's estimated offset.", "known_error": "Against measurements, and as a share of their mean size, HSE06 missed the volumes of 12 dopants in Si, Ge, GaAs and diamond by 20% on average, the pressure shifts of 16 levels in Si, Ge, GaAs and InP by 19%, and the traceless dipoles of 6 defects in Si and diamond by 26%, with every clear sign right. Most of those levels' shifts are largely the band's own. No other host was checked, and so no oxide or nitride.", "definitions": "Strain and stress are positive in tension. The conventional cell's a lies along x and its b in the plane of x and y, and tensors are listed as xx, yy, zz, yz, xz and xy. The elastic dipole is minus the formation energy's slope in the strain, with the atoms' chemical potentials fixed. The relaxation volume is that energy's slope in the pressure, where 1 Å³ is 6.24 meV/GPa. It's the crystal's change of volume at a fixed number of sites. An atom's listed neighbours are only its nearest, and may leave out bonds that are over about a tenth longer. A charged defect's values depend on where its electrons go, and have the Fermi level tied to the valence band's top unless they name the conduction band. Where a strain splits either edge, dipoles and slopes take its mean, while the series takes the highest valence state and the lowest conduction one. Under biaxial strain the crystal is a film on the named plane with a free face, and under uniaxial stress a bar along the named direction with free sides, both by linear elasticity. Slopes are for the printed orientation under each equivalent plane or direction. The series takes at each sign the one that lowers the energy most, as if the defect could turn. Each charge is oriented and turned by itself, so the difference of two charges' printed slopes needn't be a level's.", "notes": [], "host_crystal": {"space_group": "Fd-3m", "a_b_c_Å": {"HSE06": [3.546, 3.546, 3.546], "DD-r²SCAN": [3.546, 3.546, 3.546], "r²SCAN": [3.56, 3.56, 3.56]}, "volume_per_atom_Å3": {"HSE06": 5.57, "DD-r²SCAN": 5.57, "r²SCAN": 5.64}, "bulk_modulus_GPa": {"HSE06": 470, "DD-r²SCAN": 471, "r²SCAN": 451}, "elastic_constants_in_HSE06_GPa": {"C11": 1138, "C12": 137, "C44": 609}, "band_gap_eV": {"HSE06": 5.33, "DD-r²SCAN": 5.62, "r²SCAN": 4.36}, "gap_under_pressure_meV_per_GPa": {"HSE06": 5.3, "DD-r²SCAN": 5.5, "r²SCAN": 5.2, "G₀W₀": 6.2}, "dipole_to_add_per_unit_charge_for_the_conduction_band_in_HSE06_eV": [2.5, 2.5, 2.5, 0.0, 0.0, 0.0]}, "states": [{"charge": 1, "net_spin_μB": 0, "structure_in_HSE06": {"point_group_within_0.04_Å": "3m", "in_words": "One N has 3 C at 1.50 Å and 1 Sn at 1.90 Å, and lies 0.34 Å from a site of C, which in the perfect crystal has 4 neighbours at a mean 1.53 Å. One Sn has 3 C at 1.87 Å and 1 N at 1.90 Å, and lies on a site of C, which in the perfect crystal has 4 neighbours at a mean 1.53 Å. The host's other largest moves are C by 0.35 Å, C by 0.35 Å and C by 0.34 Å.", "nearest_atoms_Å": ["N -0.55 0.55 -0.55", "Sn 0.55 -0.55 0.55", "C 0.51 1.30 -1.30", "C -1.30 -0.51 -1.30", "C -1.30 1.30 0.51", "C 1.61 -1.61 -0.56", "C -0.56 -1.61 1.61", "C 1.61 0.56 1.61"]}, "Bader_charges_and_volumes_in_HSE06": "N -1.20 e and 7.0 Å³; Sn +1.85 e and 9.6 Å³", "elastic_dipole_eV": {"HSE06": [46.8, 46.8, 46.8, 1.4, -1.4, 1.4], "DD-r²SCAN": [47.5, 47.5, 47.5, 1.5, -1.5, 1.5], "r²SCAN": [46.7, 46.7, 46.7, 1.5, -1.5, 1.5]}, "relaxation_volume_Å3": {"HSE06": 15.9, "DD-r²SCAN": 16.1, "r²SCAN": 16.6}, "relaxation_volume_with_the_Fermi_level_at_the_conduction_band_Å3": {"HSE06": 16.8, "DD-r²SCAN": 17.0, "r²SCAN": 17.4}, "slopes_of_the_formation_energy": {"meV_per_%_of_biaxial_strain": {"(0 0 1), (0 1 0), (1 0 0)": {"HSE06": -823, "DD-r²SCAN": -845, "r²SCAN": -833}}, "meV_per_%_of_strain_under_uniaxial_stress": {"[1 1 0], [1 0 -1], [0 1 1]": {"HSE06": -422, "DD-r²SCAN": -433, "r²SCAN": -426}, "[1 -1 0], [1 0 1], [0 1 -1]": {"HSE06": -393, "DD-r²SCAN": -403, "r²SCAN": -396}}}}, {"charge": 0, "net_spin_μB": 1, "structure_in_HSE06": {"point_group_within_0.04_Å": "m", "in_words": "One N has 2 C at 1.41 Å and 1 Sn at 1.85 Å, and lies 0.47 Å from a site of C, which in the perfect crystal has 4 neighbours at a mean 1.53 Å. One Sn has 1 N at 1.85 Å and 3 C at 1.88 to 1.91 Å, and lies on a site of C, which in the perfect crystal has 4 neighbours at a mean 1.53 Å. The host's other largest moves are C by 0.34 Å and C by 0.34 Å. The largest moments, in μB, are 0.43 on C and 0.19 on N.", "nearest_atoms_Å": ["N -0.45 0.67 -0.45", "Sn 0.45 -0.67 0.45", "C 0.53 1.25 -1.26", "C -1.26 1.25 0.53", "C 1.60 -1.75 -0.56", "C -0.56 -1.75 1.60", "C 1.58 0.40 1.58", "C -1.37 -0.86 -1.37"]}, "Bader_charges_and_volumes_in_HSE06": "N -1.32 e and 7.2 Å³; Sn +1.88 e and 9.6 Å³", "elastic_dipole_eV": {"HSE06": [45.5, 64.7, 45.5, 7.8, -2.2, 7.8], "DD-r²SCAN": [46.1, 65.8, 46.1, 8.0, -2.1, 8.0], "r²SCAN": [45.0, 64.4, 45.0, 7.8, -2.0, 7.8]}, "relaxation_volume_Å3": {"HSE06": 17.7, "DD-r²SCAN": 17.9, "r²SCAN": 18.3}, "slopes_of_the_formation_energy": {"meV_per_%_of_biaxial_strain": {"(0 0 1), (1 0 0)": {"HSE06": -992, "DD-r²SCAN": -1017, "r²SCAN": -997}, "(0 1 0)": {"HSE06": -754, "DD-r²SCAN": -776, "r²SCAN": -762}}, "meV_per_%_of_strain_under_uniaxial_stress": {"[1 1 0], [0 1 1]": {"HSE06": -570, "DD-r²SCAN": -584, "r²SCAN": -571}, "[1 -1 0], [0 1 -1]": {"HSE06": -412, "DD-r²SCAN": -422, "r²SCAN": -413}, "[1 0 -1]": {"HSE06": -395, "DD-r²SCAN": -405, "r²SCAN": -397}, "[1 0 1]": {"HSE06": -351, "DD-r²SCAN": -363, "r²SCAN": -355}}}}, {"charge": -1, "net_spin_μB": 0, "structure_in_HSE06": {"point_group_within_0.04_Å": "m", "in_words": "One Sn has 1 N at 1.83 Å, 3 C at 1.90 to 2.00 Å and 1 C at 2.30 Å, and lies 0.32 Å from a site of C, which in the perfect crystal has 4 neighbours at a mean 1.53 Å. One N has 2 C at 1.35 Å and 1 Sn at 1.83 Å, and lies 0.67 Å from a site of C, which in the perfect crystal has 4 neighbours at a mean 1.53 Å. The host's other largest moves are C by 0.33 Å and C by 0.33 Å.", "nearest_atoms_Å": ["Sn 0.35 -0.77 -0.35", "N -0.35 0.77 0.35", "C -1.21 1.22 -0.59", "C 0.59 1.22 1.21", "C -0.51 -1.86 -1.64", "C 1.64 -1.86 0.51", "C 1.57 0.25 -1.57", "C -1.26 -1.01 1.26"]}, "Bader_charges_and_volumes_in_HSE06": "Sn +1.93 e and 9.3 Å³; N -1.55 e and 7.1 Å³", "elastic_dipole_eV": {"HSE06": [41.2, 78.1, 41.2, -10.4, 8.1, 10.4], "DD-r²SCAN": [41.5, 79.7, 41.5, -10.5, 8.3, 10.5], "r²SCAN": [40.7, 78.0, 40.7, -10.1, 8.1, 10.1]}, "relaxation_volume_Å3": {"HSE06": 18.2, "DD-r²SCAN": 18.5, "r²SCAN": 18.8}, "relaxation_volume_with_the_Fermi_level_at_the_conduction_band_Å3": {"HSE06": 17.4, "DD-r²SCAN": 17.6, "r²SCAN": 18.0}, "slopes_of_the_formation_energy": {"meV_per_%_of_biaxial_strain": {"(0 0 1), (1 0 0)": {"HSE06": -1093, "DD-r²SCAN": -1121, "r²SCAN": -1099}, "(0 1 0)": {"HSE06": -635, "DD-r²SCAN": -654, "r²SCAN": -645}}, "meV_per_%_of_strain_under_uniaxial_stress": {"[1 1 0], [0 1 -1]": {"HSE06": -646, "DD-r²SCAN": -661, "r²SCAN": -645}, "[1 -1 0], [0 1 1]": {"HSE06": -437, "DD-r²SCAN": -448, "r²SCAN": -440}, "[1 0 -1]": {"HSE06": -233, "DD-r²SCAN": -240, "r²SCAN": -237}, "[1 0 1]": {"HSE06": -397, "DD-r²SCAN": -407, "r²SCAN": -400}}}}], "levels": [{"transition": "(+1/0)", "above_the_valence_band_eV": {"HSE06": 3.56, "DD-r²SCAN": 3.54, "r²SCAN": 2.83}, "growth_of_its_distance_from_the_valence_band_meV_per_GPa": {"HSE06": 11, "DD-r²SCAN": 11, "r²SCAN": 11}, "growth_of_its_distance_from_the_conduction_band_meV_per_GPa": {"HSE06": -5, "DD-r²SCAN": -5, "r²SCAN": -5}}, {"transition": "(0/-1)", "above_the_valence_band_eV": {"HSE06": 3.83, "DD-r²SCAN": 4.01, "r²SCAN": 3.28}, "growth_of_its_distance_from_the_valence_band_meV_per_GPa": {"HSE06": 3, "DD-r²SCAN": 3, "r²SCAN": 4}, "growth_of_its_distance_from_the_conduction_band_meV_per_GPa": {"HSE06": 2, "DD-r²SCAN": 2, "r²SCAN": 2}}], "agreement_of_the_methods": "Each of the defect's volumes and slopes has 3 methods. Of the 22 that aren't close to zero, they agree on every sign, and their range is a median 3% of the largest size. They agree on the order of the charges' volumes.", "series_in_HSE06": {"hydrostatic_pressure": {"volume_change_%": [-1.5, 0.0, 1.5], "pressure_GPa": [7.27, 0.0, -6.85], "band_gap_eV": [5.366, 5.328, 5.291], "charge_+1": {"change_in_formation_energy_meV": [710, 0, -692], "the_same_at_the_conduction_band_meV": [748, 0, -729], "mean_distance_from_N_to_its_3_nearest_C_Å": [1.491, 1.499, 1.506], "mean_distance_from_Sn_to_its_3_nearest_C_Å": [1.863, 1.87, 1.877]}, "charge_0": {"change_in_formation_energy_meV": [787, 0, -769], "mean_distance_from_N_to_its_2_nearest_C_Å": [1.401, 1.406, 1.411], "mean_distance_from_Sn_to_its_1_nearest_N_Å": [1.84, 1.847, 1.853]}, "charge_-1": {"change_in_formation_energy_meV": [811, 0, -794], "mean_distance_from_Sn_to_its_1_nearest_N_Å": [1.829, 1.835, 1.84], "mean_distance_from_N_to_its_2_nearest_C_Å": [1.343, 1.347, 1.351]}, "(+1/0)_above_the_valence_band_eV": [3.637, 3.56, 3.484], "(0/-1)_above_the_valence_band_eV": [3.852, 3.828, 3.803]}, "biaxial_strain_on_(0 0 1)_unless_another_is_named": {"strain_%": [-2.0, -1.0, 0.0, 1.0, 2.0], "stress_GPa": [-26.73, -12.88, 0.0, 11.97, 23.08], "volume_change_per_unit_strain": 1.76, "band_gap_eV": [5.069, 5.2, 5.328, 4.952, 4.591], "rise_of_the_valence_top_beyond_its_mean_slope_meV": [146, 69, 0, 130, 254], "what_spin–orbit_coupling_would_add_to_that_rise_meV": [0, 0, 0, -5, -5], "charge_+1": {"change_in_formation_energy_meV": [1815, 898, 0, -687, -1367], "the_same_at_the_conduction_band_meV": [1556, 770, 0, -1063, -2104], "mean_distance_from_N_to_its_3_nearest_C_Å": [1.481, 1.49, 1.499, 1.508, 1.517], "mean_distance_from_Sn_to_its_3_nearest_C_Å": [1.854, 1.862, 1.87, 1.879, 1.887]}, "charge_0": {"plane": ["(0 1 0)", "(0 1 0)", null, "(0 0 1)", "(0 0 1)"], "change_in_formation_energy_meV": [1512, 755, 0, -986, -1961], "mean_distance_from_N_to_its_2_nearest_C_Å": [1.387, 1.396, 1.406, 1.41, 1.414], "mean_distance_from_Sn_to_its_1_nearest_N_Å": [1.834, 1.84, 1.847, 1.854, 1.862]}, "charge_-1": {"plane": ["(0 1 0)", "(0 1 0)", null, "(0 0 1)", "(0 0 1)"], "change_in_formation_energy_meV": [1131, 568, 0, -1216, -2412], "mean_distance_from_Sn_to_its_1_nearest_N_Å": [1.828, 1.831, 1.835, 1.843, 1.851], "mean_distance_from_N_to_its_2_nearest_C_Å": [1.334, 1.341, 1.347, 1.351, 1.355]}, "(+1/0)_above_the_valence_band_eV": [3.258, 3.417, 3.56, 3.261, 2.966], "(0/-1)_above_the_valence_band_eV": [3.446, 3.64, 3.828, 3.598, 3.377]}, "uniaxial_stress_along_[1 1 0]_unless_another_is_named": {"strain_%": [-1.0, 0.0, 1.0], "stress_GPa": [-12.67, 0.0, 11.93], "volume_change_per_unit_strain": 0.87, "band_gap_eV": [5.247, 5.328, 5.13], "rise_of_the_valence_top_beyond_its_mean_slope_meV": [52, 0, 63], "what_spin–orbit_coupling_would_add_to_that_rise_meV": [-4, 0, -4], "charge_+1": {"direction": ["[1 -1 0]", null, "[1 1 0]"], "change_in_formation_energy_meV": [445, 0, -358], "the_same_at_the_conduction_band_meV": [364, 0, -556], "mean_distance_from_N_to_its_3_nearest_C_Å": [1.496, 1.499, 1.505], "mean_distance_from_Sn_to_its_3_nearest_C_Å": [1.867, 1.87, 1.875]}, "charge_0": {"direction": ["[1 0 1]", null, "[1 1 0]"], "change_in_formation_energy_meV": [346, 0, -573], "mean_distance_from_N_to_its_2_nearest_C_Å": [1.403, 1.406, 1.408], "mean_distance_from_Sn_to_its_1_nearest_N_Å": [1.844, 1.847, 1.85]}, "charge_-1": {"direction": ["[1 0 -1]", null, "[1 1 0]"], "change_in_formation_energy_meV": [178, 0, -714], "mean_distance_from_Sn_to_its_1_nearest_N_Å": [1.835, 1.835, 1.836], "mean_distance_from_N_to_its_2_nearest_C_Å": [1.346, 1.347, 1.35]}, "(+1/0)_above_the_valence_band_eV": [3.462, 3.56, 3.345], "(0/-1)_above_the_valence_band_eV": [3.659, 3.828, 3.687]}}, "run_times": ["HSE06 relaxation and search for lower states of the perfect supercell, in the DFT code (256 atoms): 982 s on 8 vCPUs (AMD EPYC).", "HSE06 relaxation and search for lower states, in the DFT code, 3 runs (256 atoms): 26 to 38 s each on one H100.", "HSE06 relaxations and searches for lower states under strain of the perfect supercell, in the DFT code, 5 runs (256 atoms): 34 to 77 s each on one H200.", "HSE06 relaxations and searches for lower states under strain, in the DFT code, 3 runs (256 atoms): 156 to 207 s each on one H100.", "HSE06 relaxations and searches for lower states under strain of the perfect supercell, in the DFT code, 2 runs (256 atoms): 44 to 67 s each on one H100.", "DD-r²SCAN relaxation and search for lower states of the perfect supercell, in the DFT code (256 atoms): 31 s on one H200.", "DD-r²SCAN relaxation and search for lower states, in the DFT code, 3 runs (256 atoms): 33 to 35 s each on one H100.", "r²SCAN relaxation and search for lower states of the perfect supercell, in the DFT code (256 atoms): 198 s on 8 vCPUs (AMD EPYC).", "r²SCAN relaxation and search for lower states, in the DFT code, 3 runs (256 atoms): 318 to 575 s each on 8 vCPUs (Intel Xeon)."]}